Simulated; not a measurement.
{"property": "how strain changes a point defect's energies", "host": "wurtzite GaN", "formula": "GaN", "defect": "Cd on a site of Ga paired with Si on a site of Ga", "symbol": "Cd_Ga–Si_Ga", "method": "Plane-wave PAW DFT, in a supercell of 300 sites with one k-point at Γ, Gaussian smearing of 0.01 eV and no symmetry, at 0 K and without vibrations, dispersion or spin–orbit coupling. Each charge starts from its own lowest site, structure and spin, which a search of many sites, rebonded shapes and random moves had found in r²SCAN and HSE06, without strain and with an older build. HSE06 relaxed the atoms to 0.005 eV/Å without strain, and to 0.01 at each strain of the series. DD-r²SCAN, r²SCAN and HSEsol each moved the atoms again, without strain. Each method has its own lattice and elastic constants, and its cutoff's middle is 510 eV in HSE06, 570 eV in DD-r²SCAN, 570 eV in r²SCAN and 570 eV in HSEsol. DD-r²SCAN is a dielectric-dependent global hybrid on r²SCAN, whose 18.4% of exact exchange is the inverse of r²SCAN's optical permittivity. G₀W₀ gives only the slope of the host's gap, on r²SCAN's orbitals and lattice and among 6×6×2 k-points, and warned that its gap or screening isn't converged. Each relaxed cell was searched for lower electronic states, with an open shell's net spin held. A strained one starts from the unstrained structure and magnetic order, so another form may come lower under strain. Dipoles come from the stress less the perfect supercell's, averaged over the defect's own symmetry. Charged formation energies have Kumagai and Oba's correction, with r²SCAN's static permittivity and its slope in the strain. Their dipoles take the band edge's own slope, in place of the program's estimated offset.", "known_error": "Against measurements, and as a share of their mean size, HSE06 missed the volumes of 12 dopants in Si, Ge, GaAs and diamond by 20% on average, the pressure shifts of 16 levels in Si, Ge, GaAs and InP by 19%, and the traceless dipoles of 6 defects in Si and diamond by 26%, with every clear sign right. Most of those levels' shifts are largely the band's own. No other host was checked, and so no oxide or nitride.", "definitions": "Strain and stress are positive in tension. The conventional cell's a lies along x and its b in the plane of x and y, and tensors are listed as xx, yy, zz, yz, xz and xy. The elastic dipole is minus the formation energy's slope in the strain, with the atoms' chemical potentials fixed. The relaxation volume is that energy's slope in the pressure, where 1 Å³ is 6.24 meV/GPa. It's the crystal's change of volume at a fixed number of sites. An atom's listed neighbours are only its nearest, and may leave out bonds that are over about a tenth longer. A charged defect's values depend on where its electrons go, and have the Fermi level tied to the valence band's top unless they name the conduction band. Where a strain splits either edge, dipoles and slopes take its mean, while the series takes the highest valence state and the lowest conduction one. Under biaxial strain the crystal is a film on the named plane with a free face, and under uniaxial stress a bar along the named direction with free sides, both by linear elasticity. Slopes are for the printed orientation under each equivalent plane or direction. The series takes at each sign the one that lowers the energy most, as if the defect could turn. Each charge is oriented and turned by itself, so the difference of two charges' printed slopes needn't be a level's. The values hold only for the printed form and its copies under the host's symmetry. Any form on an unlike site or along an unlike bond (basal instead of along c, or the reverse) wasn't strained, though it can lie close in energy and have slopes of the other sign.", "notes": ["r²SCAN has no value for the charge +1, since its spin was shared out differently.", "In HSE06 a first series tipped the charge +1 into a form that is 0.04 eV lower even without strain, and all its values are for that form."], "host_crystal": {"space_group": "P6_3mc", "a_b_c_Å": {"HSE06": [3.185, 3.185, 5.178], "DD-r²SCAN": [3.171, 3.171, 5.157], "r²SCAN": [3.184, 3.184, 5.184], "HSEsol": [3.162, 3.162, 5.143]}, "volume_per_atom_Å3": {"HSE06": 11.37, "DD-r²SCAN": 11.23, "r²SCAN": 11.38, "HSEsol": 11.13}, "bulk_modulus_GPa": {"HSE06": 199, "DD-r²SCAN": 209, "r²SCAN": 196, "HSEsol": 210}, "elastic_constants_in_HSE06_GPa": {"C11": 368, "C12": 134, "C13": 96, "C33": 402, "C44": 101, "C66": 117}, "band_gap_eV": {"HSE06": 3.22, "DD-r²SCAN": 3.81, "r²SCAN": 2.37, "HSEsol": 3.33}, "gap_under_pressure_meV_per_GPa": {"HSE06": 38.6, "DD-r²SCAN": 37.6, "r²SCAN": 35.7, "HSEsol": 36.7, "G₀W₀": 46.2}, "dipole_to_add_per_unit_charge_for_the_conduction_band_in_HSE06_eV": [5.9, 5.9, 11.2, 0.0, 0.0, 0.0]}, "states": [{"charge": 1, "net_spin_μB": 1, "structure_in_HSE06": {"point_group_within_0.04_Å": "1", "in_words": "One Cd has 4 N at 2.13 to 2.25 Å, and lies on a site of Ga, which in the perfect crystal has 4 neighbours at a mean 1.95 Å. One Si has 4 N at 1.74 to 1.79 Å, and lies on a site of Ga, which in the perfect crystal has 4 neighbours at a mean 1.95 Å. The host's other largest moves are N by 0.31 Å. The largest moments, in μB, are 0.47 on N.", "nearest_atoms_Å": ["Cd 0.79 1.41 0.01", "Si -0.79 -1.41 -0.01", "N -0.91 0.20 -0.66", "N -2.23 -2.27 -0.58", "N -0.76 -1.39 1.78", "N 0.70 -2.22 -0.59", "N 0.87 3.41 -0.72", "N 0.86 1.37 2.15", "N 2.64 0.36 -0.72"]}, "Bader_charges_and_volumes_in_HSE06": "Cd +1.04 e and 15.2 Å³; Si +3.12 e and 3.5 Å³; the perfect host's Ga +1.69 e and 9.1 Å³; the perfect host's N -1.69 e and 13.7 Å³", "elastic_dipole_eV": {"HSE06": [3.5, 5.3, 2.9, -0.6, 0.3, 3.0], "DD-r²SCAN": [4.1, 6.2, 3.3, -0.6, 0.4, 2.9], "HSEsol": [3.6, 5.0, 3.0, -0.6, 0.2, 3.2]}, "relaxation_volume_Å3": {"HSE06": 3.2, "DD-r²SCAN": 3.5, "HSEsol": 3.0}, "relaxation_volume_with_the_Fermi_level_at_the_conduction_band_Å3": {"HSE06": 9.4, "DD-r²SCAN": 9.5, "HSEsol": 8.9}, "slopes_of_the_formation_energy": {"meV_per_%_of_biaxial_strain": {"(0 0 1)": {"HSE06": -75, "DD-r²SCAN": -87, "HSEsol": -72}}, "meV_per_%_of_strain_under_uniaxial_stress": {"[1 0 0]": {"HSE06": -13, "DD-r²SCAN": -15, "HSEsol": -15}, "[1 1 0]": {"HSE06": -66, "DD-r²SCAN": -70, "HSEsol": -66}, "[0 1 0]": {"HSE06": 3, "DD-r²SCAN": -3, "HSEsol": 9}}}}, {"charge": 0, "net_spin_μB": 0, "structure_in_HSE06": {"point_group_within_0.1_Å": "1", "in_words": "One Cd has 4 N at 2.16 to 2.23 Å, and lies on a site of Ga, which in the perfect crystal has 4 neighbours at a mean 1.95 Å. One Si has 4 N at 1.73 to 1.80 Å, and lies on a site of Ga, which in the perfect crystal has 4 neighbours at a mean 1.95 Å. The host's other largest moves are N by 0.32 Å.", "nearest_atoms_Å": ["Cd 0.81 1.39 0.01", "Si -0.81 -1.39 -0.01", "N -0.95 0.21 -0.65", "N -2.26 -2.27 -0.57", "N 0.67 -2.21 -0.58", "N -0.79 -1.38 1.79", "N 0.81 3.43 -0.70", "N 0.82 1.39 2.18", "N 2.59 0.37 -0.70"]}, "Bader_charges_and_volumes_in_HSE06": "Cd +1.02 e and 15.1 Å³; Si +3.12 e and 3.5 Å³", "elastic_dipole_eV": {"HSE06": [3.1, 4.4, 2.6, 0.0, -0.2, 0.9], "DD-r²SCAN": [3.4, 4.8, 2.9, 0.0, -0.2, 1.0], "r²SCAN": [3.3, 4.6, 2.8, 0.0, -0.2, 0.9], "HSEsol": [3.2, 4.5, 2.8, 0.0, -0.2, 0.9]}, "relaxation_volume_Å3": {"HSE06": 2.7, "DD-r²SCAN": 2.9, "r²SCAN": 2.9, "HSEsol": 2.6}, "slopes_of_the_formation_energy": {"meV_per_%_of_biaxial_strain": {"(0 0 1)": {"HSE06": -62, "DD-r²SCAN": -69, "r²SCAN": -66, "HSEsol": -62}}, "meV_per_%_of_strain_under_uniaxial_stress": {"[1 0 0]": {"HSE06": -12, "DD-r²SCAN": -14, "r²SCAN": -13, "HSEsol": -12}, "[1 1 0]": {"HSE06": -36, "DD-r²SCAN": -39, "r²SCAN": -37, "HSEsol": -35}, "[0 1 0]": {"HSE06": -15, "DD-r²SCAN": -17, "r²SCAN": -16, "HSEsol": -15}}}}], "levels": [{"transition": "(+1/0)", "above_the_valence_band_eV": {"HSE06": 0.16, "DD-r²SCAN": 0.39, "HSEsol": 0.12}, "growth_of_its_distance_from_the_valence_band_meV_per_GPa": {"HSE06": -3, "DD-r²SCAN": -4, "HSEsol": -2}, "growth_of_its_distance_from_the_conduction_band_meV_per_GPa": {"HSE06": 42, "DD-r²SCAN": 41, "HSEsol": 39}}], "agreement_of_the_methods": "Each of the defect's volumes and slopes has 3 to 4 methods. Of the 12 that aren't close to zero, they differ on the sign of 1 (the uniaxial slope for the charge +1 on [0 1 0]), and their range is a median 10% of the largest size.", "series_in_HSE06": {"hydrostatic_pressure": {"volume_change_%": [-1.5, 0.0, 1.5], "pressure_GPa": [3.09, 0.0, -2.88], "band_gap_eV": [3.341, 3.225, 3.11], "charge_+1": {"change_in_formation_energy_meV": [59, 0, -58], "the_same_at_the_conduction_band_meV": [175, 0, -173], "mean_distance_from_Cd_to_its_4_nearest_N_Å": [2.166, 2.178, 2.191], "mean_distance_from_Si_to_its_4_nearest_N_Å": [1.767, 1.774, 1.781]}, "charge_0": {"change_in_formation_energy_meV": [50, 0, -50], "mean_distance_from_Cd_to_its_4_nearest_N_Å": [2.171, 2.182, 2.193], "mean_distance_from_Si_to_its_4_nearest_N_Å": [1.768, 1.775, 1.782]}, "(+1/0)_above_the_valence_band_eV": [0.148, 0.156, 0.165]}, "biaxial_strain_on_(0 0 1)": {"strain_%": [-2.0, -1.0, 0.0, 1.0, 2.0], "stress_GPa": [-9.77, -4.71, 0.0, 4.37, 8.4], "volume_change_per_unit_strain": 1.52, "band_gap_eV": [3.321, 3.282, 3.225, 3.094, 2.944], "rise_of_the_valence_top_beyond_its_mean_slope_meV": [15, 4, 0, 62, 137], "charge_+1": {"change_in_formation_energy_meV": [133, 70, 0, -20, -42], "the_same_at_the_conduction_band_meV": [229, 127, 0, -151, -323], "mean_distance_from_Cd_to_its_4_nearest_N_Å": [2.15, 2.164, 2.178, 2.194, 2.209], "mean_distance_from_Si_to_its_4_nearest_N_Å": [1.76, 1.767, 1.774, 1.781, 1.788]}, "charge_0": {"change_in_formation_energy_meV": [114, 60, 0, -64, -131], "mean_distance_from_Cd_to_its_4_nearest_N_Å": [2.157, 2.169, 2.182, 2.195, 2.208], "mean_distance_from_Si_to_its_4_nearest_N_Å": [1.761, 1.768, 1.775, 1.782, 1.789]}, "(+1/0)_above_the_valence_band_eV": [0.137, 0.145, 0.156, 0.112, 0.067]}, "uniaxial_stress_along_[1 0 0]_unless_another_is_named": {"strain_%": [-1.0, 0.0, 1.0], "stress_GPa": [-3.15, 0.0, 3.02], "volume_change_per_unit_strain": 0.52, "band_gap_eV": [3.206, 3.225, 3.166], "rise_of_the_valence_top_beyond_its_mean_slope_meV": [39, 0, 36], "charge_+1": {"direction": ["[0 1 0]", null, "[1 1 0]"], "change_in_formation_energy_meV": [28, 0, -31], "the_same_at_the_conduction_band_meV": [9, 0, -90], "mean_distance_from_Cd_to_its_4_nearest_N_Å": [2.172, 2.178, 2.183], "mean_distance_from_Si_to_its_4_nearest_N_Å": [1.772, 1.774, 1.776]}, "charge_0": {"direction": ["[1 0 0]", null, "[1 1 0]"], "change_in_formation_energy_meV": [11, 0, -37], "mean_distance_from_Cd_to_its_4_nearest_N_Å": [2.178, 2.182, 2.187], "mean_distance_from_Si_to_its_4_nearest_N_Å": [1.772, 1.775, 1.777]}, "(+1/0)_above_the_valence_band_eV": [0.139, 0.156, 0.15]}}, "run_times": ["HSE06 relaxation and search for lower states of the perfect supercell, in the DFT code (300 atoms): 44 s on one H100.", "HSE06 relaxation and search for lower states, in the DFT code, 3 runs (300 atoms): 51 to 55 s each on one H100.", "HSE06 relaxations and searches for lower states under strain of the perfect supercell, in the DFT code, 5 runs (300 atoms): 83 to 145 s each on one H200.", "HSE06 relaxations and searches for lower states under strain, in the DFT code, 3 runs (300 atoms): 333 to 394 s each on one H100.", "DD-r²SCAN relaxation and search for lower states of the perfect supercell, in the DFT code (300 atoms): 58 s on one H200.", "DD-r²SCAN relaxation and search for lower states, in the DFT code, 2 runs (300 atoms): 73 to 77 s each on one H100.", "r²SCAN relaxation and search for lower states of the perfect supercell, in the DFT code (300 atoms): 103 s on 32 vCPUs (AMD EPYC).", "r²SCAN relaxation and search for lower states, in the DFT code, 2 runs (300 atoms): 153 to 310 s each on 32 vCPUs (Intel Xeon 6975P-C).", "HSEsol relaxation and search for lower states of the perfect supercell, in the DFT code (300 atoms): 53 s on one H200.", "HSEsol relaxation and search for lower states, in the DFT code, 2 runs (300 atoms): 78 to 102 s each on one H100."]}